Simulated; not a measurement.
{"material": "Ibam SiSe₂(110) on I-42m Cu₂ZnGeSe₄(001)", "family": "junctions of semiconductors and insulators", "design": {"substrate": "Cu2ZnGeSe4", "film": "SiSe2", "fit": 1}, "method": "One abrupt interface between two stoichiometric slabs in vacuum, at 0 K, with the film strained to the substrate. Indices are on the axes of each space group's standard setting. Each crystal was relaxed beforehand in r²SCAN+rVV10 in VASP. The learned potential PET-MAD ranked its faces and endings, and with D3 chose the arrangement, and but for magnetic metals and some other magnets set the film's thinning and inner displacements and each slab's far face, which DFT holds as they are. r²SCAN+rVV10 in our DFT code (PAW, 480 eV, dipole correction) relaxed up to 6 Å on each side of the interface, and the same atoms of each slab alone, for up to three pairs of endings. The values are those of the pair with the highest work of separation less the cost of its two cuts, which is the potential's less what the bare slabs gain in DFT. Band edges are those of the unstrained bulk crystals in HSE06, plus any spin–orbit shift from r²SCAN in VASP, lined up by the atoms' potentials in each slab's middle, and followed to the interface along any field there.", "check_against_measurements": {"summary": "The valence offsets were compared with published measurements on 103 pairs, whatever face was measured, and the conduction offsets on 40, many of them derived from measured gaps. They were 0.91 and 0.93 eV off (root mean square). Half of the valence offsets were within 0.38 eV, but 19 missed by over 1 eV, and the worst by 3.9 eV. Sorted afterwards, those with a face that is said to be made neutral by a partly filled plane, or with a warning of a field, did no better than predicting no change, and those with a gap of over 6 eV were about 1.2 eV off. The work and the dipole are unchecked. About a fifth of the library was added after this comparison: most of its magnets, ordered alloys and semimetals, every crystal of over 24 atoms, and those with Pr, Nd or a noble gas.", "properties": {"valence offset": {"bar": "missed, with a mean error in a change of 0.92 eV, against a bar of 0.35 and 1.76 for predicting no change", "least_change_taken_as_resolved": "0.95 eV"}, "conduction offset": {"bar": "missed, with a mean error in a change of 0.70 eV, against a bar of 0.35 and 1.42 for predicting no change", "least_change_taken_as_resolved": "0.95 eV"}}}, "warnings": ["Nothing tests how far the two crystals would react in time, or whether this interface could be grown. Other faces, endings or oxygen contents can give very different values."], "caution": "Some of these results are doubtful; see the notes after them.", "substrate": {"formula": "Cu2ZnGeSe4", "space_group": "I-42m", "lattice_lengths_A": [5.562, 5.562, 11.136], "face": "(001)", "cells_in_the_ending": 1, "outer_planes_before_relaxing": "Cu, Se₂ at 1.3 Å, ZnGe at 2.8 Å (the cut goes through a plane of Cu₂, and leaves it partly filled, with Cu)", "on_the_relaxed_bare_face": "each element's outermost atom lies at a depth of 0.0 Å for Cu, 0.2 Å for Se, 1.6 Å for Zn and 1.7 Å for Ge", "hse06_gap_eV": 0.8, "r2scan_rvv10_gap_without_spin_orbit_coupling_eV": 0.11, "spin_orbit_coupling_included": true, "bare_ionisation_energy_eV": 5.18, "bare_electron_affinity_eV": 4.38}, "film": {"formula": "SiSe2", "space_group": "Ibam", "lattice_lengths_A": [6.008, 9.642, 5.851], "face": "(110)", "cells_in_the_ending": 1, "outer_planes_before_relaxing": "Se, Se at 1.3 Å, Si₂ at 1.7 Å, Se at 2.2 Å", "on_the_relaxed_bare_face": "each element's outermost atom lies at a depth of 0.0 Å for Se and 1.8 Å for Si", "note": "The lattice lengths are the unstrained crystal's, and the bare levels the strained film's.", "hse06_gap_eV": 2.66, "r2scan_rvv10_gap_without_spin_orbit_coupling_eV": 2.04, "spin_orbit_coupling_included": true, "bare_ionisation_energy_eV": 6.1, "bare_electron_affinity_eV": 3.44}, "fit": "2 cells of SiSe₂(110) on 2 of Cu₂ZnGeSe₄(001), with [001] along [100], in 61.9 Å² and 112 atoms; the film is strained by −2.1% and −4.9% in the plane and +1.1% along its normal", "values": {"valence_offset_eV": -1.96, "conduction_offset_eV": -0.1, "work_of_separation_J_per_m2": 0.28, "shortest_distance_across_A": 2.54, "interface_dipole_eV": -1.04, "alignment": "between types I and II, as the two conduction edges are nearly level"}, "standard_errors": {"valence_offset_eV": 0.2, "conduction_offset_eV": 0.2, "interface_dipole_eV": 0.2}, "definitions": {"valence_offset_eV": "The film's valence edge less the substrate's.", "conduction_offset_eV": "The film's conduction edge less the substrate's.", "work_of_separation_J_per_m2": "The energy to part the interface into two relaxed slabs, with the film still strained.", "shortest_distance_across_A": "The shortest distance between an atom of the substrate and one of the film.", "interface_dipole_eV": "How far joining raises the film's levels against the substrate's, from where a common vacuum level puts them.", "standard_errors": "Rough allowances for tied endings, a field in a slab, charge in r²SCAN's bands or a semimetal's gap on the k-mesh. They aren't statistical, and leave out the method's own error."}, "search": ["the learned potential PET-MAD, with D3's dispersion, relaxed 32 placings, and has a work of separation of 0.42 J/m² for this one", "Cu₂ZnGeSe₄ ends, before relaxing and in one cell of its face, in Cu, Se₂ at 1.3 Å, ZnGe at 2.8 Å (the cut goes through a plane of Cu₂, and leaves it partly filled, with Cu)", "SiSe₂ ends, before relaxing and in one cell of its face, in Se, Se at 1.3 Å, Si₂ at 1.7 Å, Se at 2.2 Å"], "other_endings": [], "bonding": "shortest distance across 2.54 Å (Se–Cu, the film's atom first); contacts within 1.17 times their covalent radii and 0.7 Å of both atoms' shortest: Se–Cu 6.5 per nm² at 2.54–2.86 Å", "structure": {"cell_A": [[5.562, 0.0, 0.0], [0.0, 11.123, 0.0], [0.0, 0.0, 56.0]], "symbols": "Cu Se Se Zn Ge Se Se Cu Cu Se Se Zn Ge Se Se Cu Cu Se Se Zn Ge Se Se Cu Cu Se Se Zn Ge Se Se Cu Cu Se Se Zn Ge Se Se Cu Cu Se Se Zn Ge Se Se Cu Cu Se Se Zn Ge Se Se Cu Cu Se Se Zn Ge Se Se Cu Se Se Si Si Se Se Se Se Si Si Se Se Se Se Si Si Se Se Se Se Si Si Se Se Se Se Si Si Se Se Se Se Si Si Se Se Se Se Si Si Se Se Se Se Si Si Se Se", "substrate_atoms": 64, "positions_from_the_learned_potential_A": [[2.78, 5.58, 7.22], [1.17, 4.06, 7.41], [4.4, 1.51, 7.41], [2.78, 2.78, 8.82], [5.56, 5.56, 8.88], [4.18, 4.2, 10.32], [1.37, 1.36, 10.32], [5.56, 2.78, 11.66], [2.78, 5.56, 11.66], [4.14, 1.42, 13.01], [1.42, 4.14, 13.01], [5.56, 5.56, 14.45], [2.78, 2.78, 14.45], [1.42, 1.42, 15.89], [4.14, 4.14, 15.89], [2.78, 5.56, 17.23], [5.56, 2.78, 17.23], [1.36, 4.2, 18.58], [4.2, 1.36, 18.58], [2.78, 2.78, 20.02], [5.56, 5.56, 20.02], [4.2, 4.2, 21.45], [1.36, 1.36, 21.45], [0.0, 2.78, 22.8], [2.78, 5.56, 22.83], [4.15, 1.44, 24.15], [1.41, 4.13, 24.15], [5.56, 0.0, 25.61], [2.78, 2.78, 25.61], [1.56, 1.29, 27.02], [4.03, 4.27, 27.01], [5.5, 2.71, 27.87], [2.78, 0.02, 7.22], [1.17, 9.62, 7.41], [4.4, 7.07, 7.41], [2.78, 8.34, 8.82], [5.56, 11.12, 8.88], [4.18, 9.76, 10.32], [1.37, 6.92, 10.32], [5.56, 8.34, 11.66], [2.78, 11.12, 11.66], [4.14, 6.98, 13.01], [1.42, 9.71, 13.01], [5.56, 11.12, 14.45], [2.78, 8.34, 14.45], [1.42, 6.98, 15.89], [4.14, 9.71, 15.89], [2.78, 11.12, 17.23], [5.56, 8.34, 17.23], [1.36, 9.76, 18.58], [4.2, 6.92, 18.58], [2.78, 8.34, 20.02], [5.56, 11.12, 20.02], [4.2, 9.76, 21.45], [1.36, 6.92, 21.45], [0.0, 8.34, 22.8], [2.78, 0.0, 22.83], [4.14, 7.0, 24.14], [1.4, 9.69, 24.15], [5.56, 5.57, 25.59], [2.77, 8.34, 25.61], [1.53, 6.86, 27.01], [3.99, 9.84, 27.02], [0.07, 8.44, 27.86], [2.76, 0.0, 48.78], [5.55, 9.09, 47.42], [1.38, 10.83, 47.01], [4.15, 10.83, 47.02], [5.55, 1.45, 46.63], [2.77, 10.52, 45.25], [2.76, 3.04, 43.65], [5.55, 1.0, 42.36], [1.38, 2.72, 41.88], [4.15, 2.72, 41.89], [2.76, 10.0, 41.42], [2.77, 2.39, 40.12], [5.54, 0.59, 38.5], [2.77, 9.68, 37.2], [4.16, 0.27, 36.73], [1.37, 0.27, 36.73], [2.76, 1.98, 36.26], [5.55, 11.06, 34.97], [3.91, 9.57, 32.27], [1.61, 1.59, 32.27], [2.96, 2.81, 30.93], [0.19, 2.78, 30.99], [1.15, 9.7, 29.74], [4.37, 1.45, 29.73], [5.54, 5.57, 48.78], [2.76, 3.53, 47.42], [4.16, 5.27, 47.01], [1.37, 5.27, 47.02], [2.77, 7.01, 46.63], [5.55, 4.96, 45.25], [5.54, 8.6, 43.65], [2.77, 6.57, 42.36], [4.16, 8.28, 41.88], [1.37, 8.28, 41.89], [5.54, 4.44, 41.42], [5.55, 7.95, 40.12], [2.76, 6.15, 38.5], [5.55, 4.12, 37.2], [1.38, 5.83, 36.73], [4.15, 5.83, 36.73], [5.54, 7.55, 36.26], [2.77, 5.5, 34.97], [4.35, 4.05, 32.21], [1.17, 7.1, 32.23], [2.56, 8.33, 30.94], [5.33, 8.37, 31.0], [1.53, 4.07, 29.67], [3.99, 7.09, 29.67]], "relaxed_positions_A": [[2.78, 5.58, 7.22], [1.17, 4.06, 7.41], [4.4, 1.51, 7.41], [2.78, 2.78, 8.82], [5.56, 5.56, 8.88], [4.18, 4.2, 10.32], [1.37, 1.36, 10.32], [5.56, 2.78, 11.66], [2.78, 5.56, 11.66], [4.14, 1.42, 13.01], [1.42, 4.14, 13.01], [5.56, 5.56, 14.45], [2.78, 2.78, 14.45], [1.42, 1.42, 15.89], [4.14, 4.14, 15.89], [2.78, 5.56, 17.23], [5.56, 2.78, 17.23], [1.36, 4.2, 18.58], [4.2, 1.36, 18.58], [2.78, 2.78, 20.02], [5.56, 5.56, 20.02], [4.2, 4.2, 21.45], [1.36, 1.36, 21.45], [0.0, 2.78, 22.79], [2.78, 5.56, 22.81], [4.15, 1.43, 24.14], [1.41, 4.13, 24.14], [5.56, 0.0, 25.59], [2.78, 2.79, 25.59], [1.56, 1.28, 27.02], [4.02, 4.28, 27.01], [5.5, 2.71, 27.81], [2.78, 0.02, 7.22], [1.17, 9.62, 7.41], [4.4, 7.07, 7.41], [2.78, 8.34, 8.82], [5.56, 11.12, 8.88], [4.18, 9.76, 10.32], [1.37, 6.92, 10.32], [5.56, 8.34, 11.66], [2.78, 11.12, 11.66], [4.14, 6.98, 13.01], [1.42, 9.71, 13.01], [5.56, 11.12, 14.45], [2.78, 8.34, 14.45], [1.42, 6.98, 15.89], [4.14, 9.71, 15.89], [2.78, 11.12, 17.23], [5.56, 8.34, 17.23], [1.36, 9.76, 18.58], [4.2, 6.92, 18.58], [2.78, 8.34, 20.02], [5.56, 11.12, 20.02], [4.2, 9.76, 21.45], [1.36, 6.92, 21.45], [0.0, 8.34, 22.79], [2.78, 0.0, 22.82], [4.14, 7.0, 24.14], [1.41, 9.7, 24.14], [5.56, 5.57, 25.57], [2.78, 8.34, 25.58], [1.53, 6.85, 27.02], [3.99, 9.85, 27.02], [0.07, 8.45, 27.79], [2.78, -0.0, 48.83], [5.56, 9.09, 47.48], [1.39, 10.82, 47.07], [4.17, 10.83, 47.07], [5.56, 1.44, 46.68], [2.78, 10.52, 45.31], [2.78, 3.03, 43.71], [5.56, 1.0, 42.41], [1.39, 2.72, 41.94], [4.16, 2.71, 41.94], [2.78, 9.99, 41.47], [2.78, 2.39, 40.18], [5.56, 0.58, 38.55], [2.78, 9.67, 37.26], [4.17, 0.27, 36.78], [1.38, 0.26, 36.79], [2.78, 1.98, 36.32], [5.56, 11.06, 35.02], [3.91, 9.57, 32.27], [1.61, 1.59, 32.27], [2.96, 2.81, 30.92], [0.19, 2.78, 30.98], [1.15, 9.68, 29.73], [4.37, 1.46, 29.72], [5.56, 5.56, 48.83], [2.78, 3.52, 47.48], [4.17, 5.26, 47.07], [1.39, 5.26, 47.07], [2.78, 7.01, 46.68], [5.56, 4.96, 45.31], [5.56, 8.59, 43.71], [2.78, 6.56, 42.41], [4.17, 8.28, 41.94], [1.38, 8.28, 41.94], [5.56, 4.43, 41.47], [5.56, 7.95, 40.18], [2.78, 6.14, 38.55], [5.56, 4.11, 37.26], [1.39, 5.83, 36.78], [4.16, 5.83, 36.79], [5.56, 7.54, 36.32], [2.78, 5.5, 35.02], [4.35, 4.05, 32.21], [1.17, 7.11, 32.24], [2.56, 8.34, 30.93], [5.33, 8.36, 31.0], [1.54, 4.07, 29.67], [3.98, 7.08, 29.68]], "largest_force_eV_per_A": 0.039}, "notes_on_the_results": {"known_limit": "Our DFT code often warns that a k-mesh, which is shifted off Γ, lacks the crystal's symmetry. For 107 bulk crystals with that warning, the HSE06 gaps were within 0.1 eV of VASP's. Its effect on the slabs is untested. ", "warnings": ["Cu₂ZnGeSe₄'s bare levels, and so the dipole, are those of its partly filled plane, and may be far from a real surface's. So may the line-up, where the crystals hardly bond.", "In r²SCAN's narrower gaps the two crystals' bands overlap, so charge that passes between them may make the offsets too small.", "The joined cell has rearranged, moving an atom of Se in SiSe₂ by 2.2 Å, and another search could end elsewhere."]}, "run_times": ["structure search with the learned potential PET-MAD and D3 (112 atoms): 293 s on 16 vCPUs (AMD EPYC).", "r²SCAN+rVV10 potentials and edges of a bulk crystal in our DFT code, 2 runs (6 to 8 atoms): 6 to 9 s each on 16 vCPUs (AMD EPYC, Intel Xeon).", "HSE06 band edges of a bulk crystal in our DFT code, 2 runs (6 to 8 atoms): 11 to 12 s each on 16 vCPUs (AMD EPYC).", "r²SCAN+rVV10 relaxation of a slab in our DFT code, 3 runs (48 to 112 atoms): 46 to 225 s each on 16 vCPUs (AMD EPYC).", "r²SCAN+rVV10 single point of a slab in our DFT code, 3 runs (48 to 112 atoms): 20 to 148 s each on 16 vCPUs (AMD EPYC, Intel Xeon)."]}